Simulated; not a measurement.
{"material": "Fm-3m Pd(111) on P6₃/mmc MoSe₂(0001)", "family": "metals on semiconductors and insulators", "design": {"substrate": "MoSe2", "film": "Pd", "fit": 1}, "method": "One abrupt interface between two stoichiometric slabs in vacuum, at 0 K, with the film strained to the substrate. Indices are on the axes of each space group's standard setting. Each crystal was relaxed beforehand in r²SCAN+rVV10 in VASP. The learned potential PET-MAD ranked its faces and endings, and with D3 chose the arrangement, and but for magnetic metals and some other magnets set the film's thinning and inner displacements and each slab's far face, which DFT holds as they are. r²SCAN+rVV10 in our DFT code (PAW, 480 eV, dipole correction) relaxed up to 6 Å on each side of the interface, and the same atoms of each slab alone, for up to three pairs of endings. The values are those of the pair with the highest work of separation less the cost of its two cuts, which is the potential's less what the bare slabs gain in DFT. Band edges are those of the unstrained bulk crystals in HSE06, plus any spin–orbit shift from r²SCAN in VASP, lined up by the atoms' potentials in each slab's middle, and followed to the interface along any field there.", "check_against_measurements": {"summary": "The barriers were compared with published measurements on 249 pairs, whatever face was measured and with a pair's two barriers related by its measured gap, and were 0.45 eV off for electrons and 0.53 for holes (root mean square), with the largest misses on wide gaps. Their differences between two substrates under one metal beat predicting none, though for electrons only narrowly without the gaps of over 5 eV, but those between two metals on one substrate didn't: they were 0.44 eV off against 0.38, though 70% of those measured at 0.2 eV or more had the right sign. The works were compared with those of 62 pairs, mostly from liquid drops on ceramics or glass and then raised by 28% (the median by which the solid metals' calculated surface energies exceed their liquids' measured surface tensions), and were 0.76 J/m² too high on average, most of all on nitrides, SiC and diamond, and their differences were worse than predicting none (1.04 against 0.54 J/m²). The dipole is unchecked. Where two metals' barriers were calculated to differ by 0.65 eV or more, the measured difference was typically a third of that, so a ranking of metals is the calculation's, and may not hold in real contacts. The 25 electron barriers that were calculated at 0.6 eV or less, with 1.5 eV or more for holes, were 0.5 eV too low on average. About a fifth of the library was added after this comparison: most of its magnets, ordered alloys and semimetals, every crystal of over 24 atoms, and those with Pr, Nd or a noble gas. Eleven electron barriers with those metals, seven of them Cr's, were then 0.77 eV off, or 0.43 without Cr on BN, which was 2.2 eV too low. Three more were stopped unfinished.", "properties": {"electron barrier": {"bar": "missed, with an error in a change of substrate of 0.63 eV, against a bar of 0.40 and 1.31 for predicting no change", "least_change_taken_as_resolved": "0.65 eV"}, "hole barrier": {"bar": "missed, with an error in a change of substrate of 0.80 eV, against a bar of 0.40 and 1.71 for predicting no change", "least_change_taken_as_resolved": "0.8 eV"}}, "failed": {"a barrier's change between two metals on one substrate": "an error of 0.44 eV, against a bar of 0.40 and 0.38 for predicting no change", "work of separation": "an error in a change of 1.04 J/m², against a bar of 0.45 and 0.54 for predicting no change"}}, "known_limit": "Against measurements of liquid metals on crystals with a gap, this method's works of separation did worse than predicting no change. They are those of ideal, clean faces, and can be many times the measured ones, above all on diamond, SiC and nitrides.", "warnings": ["Nothing tests how far the two crystals would react in time, or whether this interface could be grown. Other faces, endings or oxygen contents can give very different values."], "substrate": {"formula": "MoSe2", "space_group": "P6_3/mmc", "lattice_lengths_A": [3.31, 3.31, 13.126], "face": "(0001)", "cells_in_the_ending": 1, "outer_planes_before_relaxing": "Se, Mo at 1.7 Å", "on_the_relaxed_bare_face": "each element's outermost atom lies at a depth of 0.0 Å for Se and 1.7 Å for Mo", "hse06_gap_eV": 1.4, "r2scan_rvv10_gap_without_spin_orbit_coupling_eV": 1.0, "spin_orbit_coupling_included": true, "bare_ionisation_energy_eV": 5.4, "bare_electron_affinity_eV": 4.0}, "film": {"formula": "Pd", "space_group": "Fm-3m", "lattice_lengths_A": [3.897, 3.897, 3.897], "face": "(111)", "cells_in_the_ending": 1, "outer_planes_before_relaxing": "Pd, Pd at 2.3 Å", "note": "The lattice lengths are the unstrained crystal's, and the bare levels the strained film's.", "bare_work_function_eV": 5.22}, "fit": "4 cells of Pd(111) on 3 of MoSe₂(0001), with [1-10] along [1-100], in 28.5 Å² and 60 atoms; the film is strained by +4.0% and +4.0% in the plane and −3.5% along its normal", "values": {"electron_barrier_eV": 0.79, "hole_barrier_eV": 0.61, "work_of_separation_J_per_m2": 1.41, "shortest_distance_across_A": 2.48, "interface_dipole_eV": 0.43}, "standard_errors": {}, "definitions": {"electron_barrier_eV": "The substrate's conduction edge less the Fermi level.", "hole_barrier_eV": "The Fermi level less the substrate's valence edge.", "work_of_separation_J_per_m2": "The energy to part the interface into two relaxed slabs, with the film still strained.", "shortest_distance_across_A": "The shortest distance between an atom of the substrate and one of the film.", "interface_dipole_eV": "How far joining raises the film's levels against the substrate's, from where a common vacuum level puts them."}, "search": ["the learned potential PET-MAD, with D3's dispersion, relaxed 32 placings, and has a work of separation of 1.64 J/m² for this one", "MoSe₂ ends, before relaxing and in one cell of its face, in Se, Mo at 1.7 Å"], "other_endings": [], "bonding": "shortest distance across 2.48 Å (Pd–Se, the film's atom first); contacts within 1.17 times their covalent radii and 0.7 Å of both atoms' shortest: Pd–Se 14.1 per nm² at 2.48–2.86 Å", "structure": {"cell_A": [[0.0, 5.733, 0.0], [-4.965, -2.867, 0.0], [0.0, 0.0, 50.4]], "symbols": "Se Mo Se Se Mo Se Se Mo Se Se Mo Se Se Mo Se Se Mo Se Se Mo Se Se Mo Se Se Mo Se Se Mo Se Se Mo Se Se Mo Se Pd Pd Pd Pd Pd Pd Pd Pd Pd Pd Pd Pd Pd Pd Pd Pd Pd Pd Pd Pd Pd Pd Pd Pd", "substrate_atoms": 36, "positions_from_the_learned_potential_A": [[-1.65, 0.96, 7.15], [-3.31, 1.91, 8.8], [-1.65, 0.95, 10.45], [-3.31, 1.91, 13.74], [-1.66, 0.96, 15.4], [-3.31, 1.91, 17.06], [-1.66, 0.96, 20.3], [-3.31, 1.91, 21.96], [-1.66, 0.96, 23.62], [-3.32, 1.93, 26.87], [-1.68, 0.99, 28.53], [-3.36, 1.96, 30.2], [-3.31, 3.82, 7.15], [-4.96, -0.96, 8.8], [-3.31, 3.82, 10.45], [0.0, 1.91, 13.74], [-3.31, -1.91, 15.4], [0.0, 1.91, 17.06], [-3.31, -1.91, 20.3], [0.0, 1.91, 21.96], [-3.31, -1.91, 23.62], [-0.03, 1.94, 26.87], [-3.33, -1.89, 28.51], [-4.96, -0.91, 30.17], [-4.96, 0.96, 7.15], [-1.65, 4.78, 8.8], [-4.96, 0.95, 10.45], [-1.66, 4.78, 13.74], [0.0, 3.82, 15.4], [-1.66, 4.78, 17.06], [0.0, 3.82, 20.3], [-1.66, 4.78, 21.96], [0.0, 3.82, 23.62], [-1.68, -0.92, 26.87], [-0.02, 3.85, 28.51], [-1.68, -0.96, 30.17], [-0.2, 1.08, 43.25], [-1.02, 2.51, 41.09], [-1.85, 3.94, 38.95], [-0.2, 1.08, 36.8], [-1.05, 2.51, 34.65], [-1.86, 1.07, 32.42], [-0.2, 3.94, 43.25], [-1.02, -0.36, 41.09], [-1.85, 1.08, 38.95], [-0.2, 3.95, 36.79], [-1.01, -0.33, 34.64], [-1.84, 3.96, 32.5], [-2.68, -0.35, 43.25], [-3.51, 1.08, 41.09], [-4.34, 2.51, 38.95], [-2.67, -0.36, 36.8], [-3.5, 1.05, 34.64], [-4.35, -0.38, 32.5], [-2.68, 2.51, 43.25], [-3.51, -1.79, 41.09], [-4.34, -0.36, 38.95], [-2.68, 2.5, 36.8], [-3.5, -1.8, 34.67], [-4.32, 2.49, 32.49]], "relaxed_positions_A": [[-1.65, 0.96, 7.15], [-3.31, 1.91, 8.8], [-1.65, 0.95, 10.45], [-3.31, 1.91, 13.74], [-1.66, 0.96, 15.4], [-3.31, 1.91, 17.06], [-1.66, 0.96, 20.3], [-3.31, 1.91, 21.96], [-1.66, 0.96, 23.62], [-3.31, 1.92, 26.83], [-1.67, 0.97, 28.49], [-3.33, 1.93, 30.18], [-3.31, 3.82, 7.15], [-4.96, -0.96, 8.8], [-3.31, 3.82, 10.45], [0.0, 1.91, 13.74], [-3.31, -1.91, 15.4], [0.0, 1.91, 17.06], [-3.31, -1.91, 20.3], [0.0, 1.91, 21.96], [-3.31, -1.91, 23.62], [-0.01, 1.92, 26.83], [-3.32, -1.91, 28.48], [-4.95, -0.93, 30.15], [-4.96, 0.96, 7.15], [-1.65, 4.78, 8.8], [-4.96, 0.95, 10.45], [-1.66, 4.78, 13.74], [0.0, 3.82, 15.4], [-1.66, 4.78, 17.06], [0.0, 3.82, 20.3], [-1.66, 4.78, 21.96], [0.0, 3.82, 23.62], [-1.66, -0.94, 26.83], [0.0, 3.83, 28.48], [-1.66, -0.97, 30.14], [-0.19, 1.09, 43.27], [-1.02, 2.52, 41.1], [-1.85, 3.96, 38.96], [-0.2, 1.1, 36.83], [-1.06, 2.53, 34.68], [-1.88, 1.09, 32.49], [-0.19, 3.96, 43.27], [-1.02, -0.34, 41.1], [-1.85, 1.09, 38.96], [-0.2, 3.96, 36.82], [-1.0, -0.33, 34.67], [-1.85, 3.98, 32.5], [-2.68, -0.34, 43.27], [-3.51, 1.09, 41.1], [-4.33, 2.52, 38.96], [-2.67, -0.35, 36.82], [-3.53, 1.04, 34.67], [-4.37, -0.39, 32.5], [-2.68, 2.53, 43.27], [-3.51, -1.78, 41.1], [-4.33, -0.34, 38.96], [-2.69, 2.51, 36.82], [-3.5, -1.8, 34.69], [-4.32, 2.49, 32.49]], "largest_force_eV_per_A": 0.019}, "run_times": ["structure search with the learned potential PET-MAD and D3 (60 atoms): 83 s on 16 vCPUs (AMD EPYC).", "r²SCAN+rVV10 potentials and edges of a bulk crystal in our DFT code (6 atoms): 5 s on 16 vCPUs (AMD EPYC).", "HSE06 band edges of a bulk crystal in our DFT code (6 atoms): 9 s on 16 vCPUs (AMD EPYC).", "r²SCAN+rVV10 relaxation of a slab in our DFT code, 3 runs (24 to 60 atoms): 31 to 210 s each on 16 vCPUs (AMD EPYC).", "r²SCAN+rVV10 single point of a slab in our DFT code, 3 runs (24 to 60 atoms): 55 to 280 s each on 16 vCPUs (AMD EPYC)."]}